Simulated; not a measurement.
{"formula": "KGd2NbO6", "space_group": "C2/m", "property": "effective masses", "method": {"name": "r²SCAN without spin–orbit coupling or phonons, as the bare bands' conductivity masses, averaged over each edge's carriers at 300 K", "program": "The DFT code and BoltzTraP2 26.3.1"}, "notes": ["A carrier's mass is the harmonic mean over directions.", "The distance to the next band is the least at one k-point, among the states within 0.1 eV of the edge.", "Spin–orbit coupling on its heavy atoms can change the masses markedly.", "The moments are held in their order, which a real crystal may have lost at 300 K. Another order, even of nearly the same energy, can halve or double a heavy mass.", "Values are capped at 50 mₑ. A heavier mass is only rough, and the interpolation's noise can make it far too light.", "Coordinates of k are in the reciprocal axes of the conventional cell.", "The remaining notes are on the crystal's structure and ground state.", "In a wide-gap oxide of Ti, V, Nb, Ta, Mo or W, the gap in r²SCAN is typically 0 to 15% below the measured edge of absorption, by our tests.", "r²SCAN can choose the wrong magnetic order, or give one to a crystal that really has none."], "caution": "Some of these results are doubtful; see the notes after them.", "values": {"electron_mass_mₑ": 5.1, "electron_masses_by_direction_mₑ": {"along b": 2.2, "at 7° from c": 12, "at 7° from the normal to the bc plane": 20}, "electron_density_of_states_mass_mₑ": 6.7, "effective_density_of_conduction_states_at_300_K_per_cm3": 4.4e+20, "conduction_bottom_at": "near k = (0.7, 0, 0.35)", "distance_to_the_next_conduction_band_of_its_spin_eV": 0.03, "hole_mass_mₑ": 2.8, "hole_masses_by_direction_mₑ": {"along b": 1.3, "at 3° from a": 3.0, "at 3° from the normal to the ab plane": "over 50"}, "hole_density_of_states_mass_mₑ": 3.9, "effective_density_of_valence_states_at_300_K_per_cm3": 1.9e+20, "valence_top_at": "Γ", "distance_to_the_next_valence_band_of_its_spin_eV": 0.16}, "structure": {"cell": {"a": 12.379, "b": 5.614, "c": 8.597, "beta": 105.76}, "sites": [["K", "4i", 0.1156, 0, 0.4775], ["Gd", "4i", 0.1283, 0, 0.9307], ["Gd", "4i", 0.4126, 0, 0.7993], ["Nb", "4i", 0.3408, 0, 0.2971], ["O", "4g", 0, 0.2501, 0], ["O", "4i", 0.328, 0, 0.5051], ["O", "8j", 0.0476, 0.2648, 0.7111], ["O", "8j", 0.2333, 0.2366, 0.1659]], "relaxed_in": "r²SCAN", "starting_structure": "a guess, made by putting other elements into another crystal's structure, and relaxing or resizing it with learned potentials"}, "ground_state": {"method": "r²SCAN", "program": "dft", "energy_above_hull_meV_per_atom": 0, "magnetic_order": "antiferromagnetic"}, "notes_on_the_results": {"notes": ["Holes, whose edge lies at Γ: 1.34 mₑ along b, 3.01 at 3° from a and 83 at 3° from the normal to the ab plane, with a harmonic mean of 2.76. Their density-of-states mass, with all bands and valleys, is 3.89 mₑ. At the edge's own wavevector, the next band of its spin lies 0.33 eV lower. Among the states within 0.1 eV of the edge, that vertical distance falls to about 0.16 eV.", "HSE06 puts the conduction bottom at zone-boundary point k = (1, 0, −0.5), so the electrons' masses may differ from these.", "The conduction bottom may be gadolinium's empty 4f level, as it chiefly was in 13 of the 29 crystals with Gd and a gap over 4 eV whose edges we analysed. The electrons' masses then depend strongly on where that level falls, and in one repeat a second code's was nearly three times as heavy."], "on_the_method": {"known_error": "We have no test on magnets or on bands as narrow as its electrons', whose masses depend strongly on the functional, and whose real carriers often hop as small polarons."}}, "run_times": {"this_property": ["r²SCAN single point with band energies, 6 runs (20 atoms, 162 k-points, spin-polarised): from 22 s (bands at 1 k-point) to 5.6 min (bands at 320 k-points) on 16 vCPUs, summing to 12 min.", "BoltzTraP2, band interpolation and Boltzmann transport (20 atoms, 16 bands, 369 irreducible k-points): 8 s on 4 vCPUs (Intel Xeon).", "Together these used 3.2 vCPU-hours."]}}